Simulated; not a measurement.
{"material": "C2/c Nb₂O₅(100) on Pnma Sr₂Sn(100)", "family": "junctions of semiconductors and insulators", "design": {"substrate": "Sr2Sn", "film": "Nb2O5", "fit": 1}, "method": "One abrupt interface between two stoichiometric slabs in vacuum, at 0 K, with the film strained to the substrate. Indices are on the axes of each space group's standard setting. Each crystal was relaxed beforehand in r²SCAN+rVV10 in VASP. The learned potential PET-MAD ranked its faces and endings, and with D3 chose the arrangement, and but for magnetic metals and some other magnets set the film's thinning and inner displacements and each slab's far face, which DFT holds as they are. r²SCAN+rVV10 in our DFT code (PAW, 480 eV, dipole correction) relaxed up to 6 Å on each side of the interface, and the same atoms of each slab alone, for up to three pairs of endings. The values are those of the pair with the highest work of separation less the cost of its two cuts, which is the potential's less what the bare slabs gain in DFT. Band edges are those of the unstrained bulk crystals in HSE06, plus any spin–orbit shift from r²SCAN in VASP, lined up by the atoms' potentials in each slab's middle, and followed to the interface along any field there.", "check_against_measurements": {"summary": "The valence offsets were compared with published measurements on 103 pairs, whatever face was measured, and the conduction offsets on 40, many of them derived from measured gaps. They were 0.91 and 0.93 eV off (root mean square). Half of the valence offsets were within 0.38 eV, but 19 missed by over 1 eV, and the worst by 3.9 eV. Sorted afterwards, those with a face that is said to be made neutral by a partly filled plane, or with a warning of a field, did no better than predicting no change, and those with a gap of over 6 eV were about 1.2 eV off. The work and the dipole are unchecked. About a fifth of the library was added after this comparison: most of its magnets, ordered alloys and semimetals, every crystal of over 24 atoms, and those with Pr, Nd or a noble gas.", "properties": {"valence offset": {"bar": "missed, with a mean error in a change of 0.92 eV, against a bar of 0.35 and 1.76 for predicting no change", "least_change_taken_as_resolved": "0.95 eV"}, "conduction offset": {"bar": "missed, with a mean error in a change of 0.70 eV, against a bar of 0.35 and 1.42 for predicting no change", "least_change_taken_as_resolved": "0.95 eV"}}}, "known_limit": "Our DFT code often warns that a k-mesh, which is shifted off Γ, lacks the crystal's symmetry. For 107 bulk crystals with that warning, the HSE06 gaps were within 0.1 eV of VASP's. Its effect on the slabs is untested.", "warnings": ["Nothing tests how far the two crystals would react in time, or whether this interface could be grown. Other faces, endings or oxygen contents can give very different values."], "caution": "Some of these results are doubtful; see the notes after them.", "substrate": {"formula": "Sr2Sn", "space_group": "Pnma", "lattice_lengths_A": [8.388, 5.35, 10.078], "face": "(100)", "cells_in_the_ending": 1, "outer_planes_before_relaxing": "Sr, Sr at 1.1 Å, Sn₂ at 1.9 Å, Sr at 2.7 Å", "on_the_relaxed_bare_face": "each element's outermost atom lies at a depth of 0.0 Å for Sr and 1.3 Å for Sn", "hse06_gap_eV": 0.53, "r2scan_rvv10_gap_without_spin_orbit_coupling_eV": 0.47, "spin_orbit_coupling_included": true, "bare_ionisation_energy_eV": 2.36, "bare_electron_affinity_eV": 1.83}, "film": {"formula": "Nb2O5", "space_group": "C2/c", "lattice_lengths_A": [12.77, 4.868, 5.545], "face": "(100)", "cells_in_the_ending": 1, "outer_planes_before_relaxing": "O₂, Nb₂ at 0.8 Å, O₂ at 1.2 Å, O₂ at 2.5 Å", "on_the_relaxed_bare_face": "each element's outermost atom lies at a depth of 0.0 Å for O and 0.8 Å for Nb", "note": "The lattice lengths are the unstrained crystal's, and the bare levels the strained film's.", "hse06_gap_eV": 4.11, "r2scan_rvv10_gap_without_spin_orbit_coupling_eV": 3.09, "spin_orbit_coupling_included": true, "bare_ionisation_energy_eV": 8.85, "bare_electron_affinity_eV": 4.74}, "fit": "2 cells of Nb₂O₅(100) on 1 of Sr₂Sn(100), with [001] along [010], in 53.9 Å² and 120 atoms; the film is strained by +3.5% and −3.5% in the plane and +0.0% along its normal", "values": {"valence_offset_eV": -4.01, "conduction_offset_eV": -0.43, "work_of_separation_J_per_m2": 1.2, "shortest_distance_across_A": 2.41, "interface_dipole_eV": 2.48, "alignment": "staggered (type II), with the lower conduction edge in Nb₂O₅ and the higher valence edge in Sr₂Sn"}, "standard_errors": {"valence_offset_eV": 0.2, "conduction_offset_eV": 0.2, "interface_dipole_eV": 0.2}, "definitions": {"valence_offset_eV": "The film's valence edge less the substrate's.", "conduction_offset_eV": "The film's conduction edge less the substrate's.", "work_of_separation_J_per_m2": "The energy to part the interface into two relaxed slabs, with the film still strained.", "shortest_distance_across_A": "The shortest distance between an atom of the substrate and one of the film.", "interface_dipole_eV": "How far joining raises the film's levels against the substrate's, from where a common vacuum level puts them.", "standard_errors": "Rough allowances for tied endings, a field in a slab, charge in r²SCAN's bands or a semimetal's gap on the k-mesh. They aren't statistical, and leave out the method's own error."}, "search": ["the learned potential PET-MAD, with D3's dispersion, relaxed 32 placings, and has a work of separation of 1.52 J/m² for this one", "Sr₂Sn ends, before relaxing and in one cell of its face, in Sr, Sr at 1.1 Å, Sn₂ at 1.9 Å, Sr at 2.7 Å", "Nb₂O₅ ends, before relaxing and in one cell of its face, in O₂, Nb₂ at 0.8 Å, O₂ at 1.2 Å, O₂ at 2.5 Å"], "other_endings": [], "bonding": "shortest distance across 2.41 Å (O–Sr, the film's atom first); contacts within 1.17 times their covalent radii and 0.7 Å of both atoms' shortest: O–Sr 13.0 per nm² at 2.41–2.78 Å", "structure": {"cell_A": [[5.35, 0.0, 0.0], [0.0, 10.078, 0.0], [0.0, 0.0, 57.6]], "symbols": "Sr Sr Sn Sn Sr Sr Sr Sr Sn Sn Sr Sr Sr Sr Sn Sn Sr Sr Sr Sr Sn Sn Sr Sr Sr Sr Sn Sn Sr Sr Sr Sr Sn Sn Sr Sr O O Nb Nb O O O O O O Nb Nb O O O O Nb Nb O O O O O O Nb Nb O O O O Nb Nb O O O O O O Nb Nb O O O O Nb Nb O O O O O O Nb Nb O O O O Nb Nb O O O O O O Nb Nb O O O O Nb Nb O O O O O O Nb Nb O O", "substrate_atoms": 36, "positions_from_the_learned_potential_A": [[1.34, 8.2, 7.06], [1.34, 4.12, 7.54], [4.02, 6.24, 8.32], [1.34, 1.13, 8.77], [4.02, 9.5, 9.49], [4.02, 3.24, 10.46], [1.35, 6.86, 10.92], [1.34, 0.74, 12.08], [4.01, 9.0, 12.86], [1.34, 3.96, 12.88], [4.01, 5.78, 13.66], [4.01, 1.82, 14.79], [1.34, 8.25, 15.15], [1.34, 4.3, 16.28], [4.01, 6.12, 17.05], [1.34, 1.08, 17.07], [4.01, 9.33, 17.85], [4.01, 3.21, 18.98], [1.34, 6.86, 19.34], [1.34, 0.74, 20.47], [4.01, 9.0, 21.25], [1.34, 3.96, 21.27], [4.01, 5.78, 22.05], [4.01, 1.82, 23.18], [1.34, 8.25, 23.53], [1.34, 4.3, 24.66], [4.01, 6.12, 25.44], [1.34, 1.08, 25.46], [4.02, 9.34, 26.23], [4.01, 3.3, 27.56], [1.31, 6.8, 27.93], [1.36, 0.6, 28.88], [4.05, 8.92, 29.44], [1.32, 3.86, 29.71], [3.89, 6.09, 31.12], [4.03, 1.84, 31.51], [4.86, 0.45, 50.54], [2.17, 5.2, 50.54], [3.41, 1.43, 49.79], [0.73, 4.16, 49.78], [1.89, 2.66, 49.92], [4.55, 2.98, 49.91], [0.81, 4.69, 47.97], [3.48, 0.91, 47.98], [2.75, 3.12, 46.62], [0.07, 2.47, 46.62], [1.29, 4.09, 46.22], [3.96, 1.5, 46.23], [4.78, 4.94, 45.45], [2.11, 0.65, 45.45], [1.12, 3.17, 44.33], [3.79, 2.42, 44.33], [4.62, 4.02, 43.54], [1.95, 1.58, 43.53], [3.17, 5.01, 43.15], [0.5, 0.57, 43.16], [2.42, 2.23, 41.8], [5.08, 3.35, 41.81], [4.32, 0.58, 40.46], [1.64, 5.02, 40.45], [2.88, 1.57, 40.07], [0.19, 4.0, 40.07], [1.03, 2.42, 39.28], [3.71, 3.17, 39.28], [2.72, 0.66, 38.11], [0.05, 4.94, 38.14], [0.85, 1.53, 37.43], [3.52, 4.06, 37.47], [4.75, 2.48, 36.95], [2.08, 3.12, 36.93], [4.11, 4.79, 35.7], [1.26, 0.86, 35.6], [0.2, 2.93, 33.53], [2.93, 2.67, 33.9], [4.12, 4.19, 33.99], [1.4, 1.44, 33.89], [2.72, 5.12, 33.08], [5.28, 0.41, 33.01], [4.86, 5.48, 50.54], [2.17, 0.16, 50.54], [3.41, 6.47, 49.79], [0.73, 9.2, 49.78], [1.89, 7.7, 49.92], [4.55, 8.02, 49.91], [0.81, 9.73, 47.97], [3.48, 5.95, 47.98], [2.75, 8.16, 46.62], [0.07, 7.51, 46.62], [1.29, 9.13, 46.22], [3.96, 6.54, 46.23], [4.78, 9.98, 45.45], [2.11, 5.69, 45.45], [1.12, 8.21, 44.33], [3.79, 7.46, 44.33], [4.62, 9.06, 43.54], [1.95, 6.62, 43.53], [3.17, 10.05, 43.15], [0.5, 5.61, 43.16], [2.42, 7.27, 41.8], [5.08, 8.39, 41.81], [4.32, 5.62, 40.46], [1.64, 10.06, 40.45], [2.88, 6.61, 40.07], [0.19, 9.04, 40.07], [1.03, 7.46, 39.28], [3.71, 8.21, 39.28], [2.71, 5.69, 38.13], [0.03, 9.99, 38.11], [0.85, 6.56, 37.43], [3.53, 9.1, 37.4], [4.75, 7.52, 36.95], [2.06, 8.15, 37.01], [3.85, 9.62, 35.48], [1.44, 5.99, 35.59], [0.23, 7.99, 33.88], [2.9, 7.67, 33.24], [4.05, 9.17, 33.72], [1.42, 6.5, 33.84], [2.6, 0.29, 32.93], [5.33, 5.5, 33.04]], "relaxed_positions_A": [[1.34, 8.2, 7.06], [1.34, 4.12, 7.54], [4.02, 6.24, 8.32], [1.34, 1.13, 8.77], [4.02, 9.5, 9.49], [4.02, 3.24, 10.46], [1.35, 6.86, 10.92], [1.34, 0.74, 12.08], [4.01, 9.0, 12.86], [1.34, 3.96, 12.88], [4.01, 5.78, 13.66], [4.01, 1.82, 14.79], [1.34, 8.25, 15.15], [1.34, 4.3, 16.28], [4.01, 6.12, 17.05], [1.34, 1.08, 17.07], [4.01, 9.33, 17.85], [4.01, 3.21, 18.98], [1.34, 6.86, 19.34], [1.34, 0.74, 20.47], [4.01, 9.0, 21.25], [1.34, 3.96, 21.27], [4.01, 5.78, 22.05], [4.01, 1.82, 23.18], [1.34, 8.25, 23.53], [1.34, 4.3, 24.66], [4.01, 6.12, 25.44], [1.34, 1.08, 25.46], [4.02, 9.32, 26.19], [4.01, 3.3, 27.52], [1.32, 6.81, 27.91], [1.37, 0.58, 28.87], [4.06, 8.91, 29.43], [1.32, 3.83, 29.71], [3.88, 6.14, 31.13], [4.03, 1.8, 31.46], [4.82, 0.43, 50.54], [2.14, 5.18, 50.53], [3.38, 1.42, 49.78], [0.7, 4.15, 49.77], [1.85, 2.65, 49.91], [4.52, 2.96, 49.9], [0.77, 4.67, 47.97], [3.45, 0.9, 47.97], [2.71, 3.11, 46.62], [0.04, 2.46, 46.61], [1.25, 4.08, 46.22], [3.92, 1.49, 46.22], [4.75, 4.93, 45.44], [2.08, 0.64, 45.44], [1.08, 3.16, 44.32], [3.75, 2.41, 44.32], [4.58, 4.01, 43.53], [1.91, 1.57, 43.53], [3.14, 5.0, 43.14], [0.47, 0.56, 43.15], [2.39, 2.22, 41.8], [5.05, 3.34, 41.8], [4.28, 0.56, 40.45], [1.6, 5.01, 40.44], [2.84, 1.55, 40.06], [0.16, 3.99, 40.07], [1.0, 2.41, 39.27], [3.68, 3.16, 39.27], [2.7, 0.66, 38.13], [0.03, 4.92, 38.15], [0.86, 1.49, 37.4], [3.53, 4.06, 37.44], [4.75, 2.48, 36.97], [2.07, 3.1, 36.94], [4.08, 4.78, 35.69], [1.25, 0.85, 35.59], [0.19, 2.93, 33.51], [2.93, 2.67, 33.87], [4.12, 4.17, 33.96], [1.4, 1.44, 33.85], [2.72, 5.12, 33.06], [5.27, 0.41, 32.99], [4.82, 5.47, 50.54], [2.14, 0.15, 50.53], [3.38, 6.45, 49.78], [0.7, 9.18, 49.77], [1.85, 7.69, 49.91], [4.52, 8.0, 49.9], [0.77, 9.71, 47.97], [3.45, 5.93, 47.97], [2.71, 8.15, 46.62], [0.04, 7.5, 46.61], [1.25, 9.11, 46.22], [3.92, 6.53, 46.22], [4.75, 9.97, 45.44], [2.08, 5.68, 45.44], [1.08, 8.2, 44.32], [3.75, 7.45, 44.32], [4.58, 9.05, 43.53], [1.91, 6.61, 43.53], [3.14, 10.04, 43.14], [0.47, 5.6, 43.15], [2.39, 7.26, 41.8], [5.05, 8.38, 41.8], [4.28, 5.6, 40.45], [1.6, 10.05, 40.44], [2.84, 6.59, 40.06], [0.16, 9.03, 40.07], [1.0, 7.45, 39.27], [3.68, 8.2, 39.27], [2.7, 5.68, 38.15], [0.01, 9.97, 38.13], [0.86, 6.54, 37.4], [3.54, 9.11, 37.35], [4.75, 7.52, 36.97], [2.06, 8.13, 37.01], [3.84, 9.63, 35.47], [1.41, 5.98, 35.58], [0.24, 8.0, 33.9], [2.9, 7.67, 33.22], [4.06, 9.16, 33.7], [1.42, 6.51, 33.81], [2.6, 0.29, 32.9], [5.34, 5.5, 33.03]], "largest_force_eV_per_A": 0.033}, "notes_on_the_results": {"warnings": ["The slab of Nb₂O₅ carries a field, by which its levels are put 0.33 eV lower at the interface than in its middle. The values are less sure for that.", "Alone, the slab of Nb₂O₅ has states deep in its gap, as a face that isn't fully reconstructed does. Its bare levels, the dipole and the work may therefore be far from a real surface's, and so may the line-up where the crystals hardly bond.", "In r²SCAN's narrower gaps the two crystals' bands overlap, so charge that passes between them may make the offsets too small."]}, "run_times": ["structure search with the learned potential PET-MAD and D3 (120 atoms): 323 s on 16 vCPUs (AMD EPYC).", "r²SCAN+rVV10 potentials and edges of a bulk crystal in our DFT code, 2 runs (12 to 14 atoms): 5 to 8 s each on 16 vCPUs (AMD EPYC, Intel Xeon).", "HSE06 band edges of a bulk crystal in our DFT code, 2 runs (12 to 14 atoms): 15 to 19 s each on 16 vCPUs (Intel Xeon).", "r²SCAN+rVV10 relaxation of a slab in our DFT code, 3 runs (36 to 120 atoms): 57 to 758 s each on 16 vCPUs (Intel Xeon).", "r²SCAN+rVV10 single point of a slab in our DFT code, 3 runs (36 to 120 atoms): 43 to 230 s each on 16 vCPUs (Intel Xeon)."]}